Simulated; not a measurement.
{"material": "P6/mmm ZrB₂(10-11) on R-3m B₆O(10-11)", "family": "metals on semiconductors and insulators", "design": {"substrate": "B6O", "film": "ZrB2", "fit": 1}, "method": "One abrupt interface between two stoichiometric slabs in vacuum, at 0 K, with the film strained to the substrate. Indices are on the axes of each space group's standard setting. Each crystal was relaxed beforehand in r²SCAN+rVV10 in VASP. The learned potential PET-MAD ranked its faces and endings, and with D3 chose the arrangement, and but for magnetic metals and some other magnets set the film's thinning and inner displacements and each slab's far face, which DFT holds as they are. r²SCAN+rVV10 in our DFT code (PAW, 480 eV, dipole correction) relaxed up to 6 Å on each side of the interface, and the same atoms of each slab alone, for up to three pairs of endings. The values are those of the pair with the highest work of separation less the cost of its two cuts, which is the potential's less what the bare slabs gain in DFT. Band edges are those of the unstrained bulk crystals in HSE06, plus any spin–orbit shift from r²SCAN in VASP, lined up by the atoms' potentials in each slab's middle, and followed to the interface along any field there.", "check_against_measurements": {"summary": "The barriers were compared with published measurements on 249 pairs, whatever face was measured and with a pair's two barriers related by its measured gap, and were 0.45 eV off for electrons and 0.53 for holes (root mean square), with the largest misses on wide gaps. Their differences between two substrates under one metal beat predicting none, though for electrons only narrowly without the gaps of over 5 eV, but those between two metals on one substrate didn't: they were 0.44 eV off against 0.38, though 70% of those measured at 0.2 eV or more had the right sign. The works were compared with those of 62 pairs, mostly from liquid drops on ceramics or glass and then raised by 28% (the median by which the solid metals' calculated surface energies exceed their liquids' measured surface tensions), and were 0.76 J/m² too high on average, most of all on nitrides, SiC and diamond, and their differences were worse than predicting none (1.04 against 0.54 J/m²). The dipole is unchecked. Where two metals' barriers were calculated to differ by 0.65 eV or more, the measured difference was typically a third of that, so a ranking of metals is the calculation's, and may not hold in real contacts. The 25 electron barriers that were calculated at 0.6 eV or less, with 1.5 eV or more for holes, were 0.5 eV too low on average. About a fifth of the library was added after this comparison: most of its magnets, ordered alloys and semimetals, every crystal of over 24 atoms, and those with Pr, Nd or a noble gas. Eleven electron barriers with those metals, seven of them Cr's, were then 0.77 eV off, or 0.43 without Cr on BN, which was 2.2 eV too low. Three more were stopped unfinished.", "properties": {"electron barrier": {"bar": "missed, with an error in a change of substrate of 0.63 eV, against a bar of 0.40 and 1.31 for predicting no change", "least_change_taken_as_resolved": "0.65 eV"}, "hole barrier": {"bar": "missed, with an error in a change of substrate of 0.80 eV, against a bar of 0.40 and 1.71 for predicting no change", "least_change_taken_as_resolved": "0.8 eV"}}, "failed": {"a barrier's change between two metals on one substrate": "an error of 0.44 eV, against a bar of 0.40 and 0.38 for predicting no change", "work of separation": "an error in a change of 1.04 J/m², against a bar of 0.45 and 0.54 for predicting no change"}}, "known_limit": "Against measurements of liquid metals on crystals with a gap, this method's works of separation did worse than predicting no change. They are those of ideal, clean faces, and can be many times the measured ones, above all on diamond, SiC and nitrides.", "warnings": ["Nothing tests how far the two crystals would react in time, or whether this interface could be grown. Other faces, endings or oxygen contents can give very different values."], "caution": "Some of these results are doubtful; see the notes after them.", "substrate": {"formula": "B6O", "space_group": "R-3m", "lattice_lengths_A": [5.373, 5.373, 12.259], "face": "(10-11)", "cells_in_the_ending": 1, "outer_planes_before_relaxing": "B₂O, B₂ at 0.8 Å, B₄ at 1.6 Å, B₂ at 2.5 Å", "on_the_relaxed_bare_face": "each element's outermost atom lies at a depth of 0.0 Å for O and 0.3 Å for B", "hse06_gap_eV": 2.8, "r2scan_rvv10_gap_without_spin_orbit_coupling_eV": 2.11, "spin_orbit_coupling_included": false, "bare_ionisation_energy_eV": 6.79, "bare_electron_affinity_eV": 3.99}, "film": {"formula": "ZrB2", "space_group": "P6/mmm", "lattice_lengths_A": [3.165, 3.165, 3.547], "face": "(10-11)", "cells_in_the_ending": 1, "outer_planes_before_relaxing": "B, Zr at 0.4 Å, B at 0.7 Å, B at 2.2 Å", "on_the_relaxed_bare_face": "each element's outermost atom lies at a depth of 0.0 Å for B and 0.2 Å for Zr", "note": "The lattice lengths are the unstrained crystal's, and the bare levels the strained film's.", "bare_work_function_eV": 4.05}, "fit": "5 cells of ZrB₂(10-11) on 3 of B₆O(10-11), with [10-1-2] along [10-1-2], in 70.5 Å² and 258 atoms; the film is strained by +1.9% and −2.5% in the plane and +0.1% along its normal", "values": {"electron_barrier_eV": 1.08, "hole_barrier_eV": 1.72, "work_of_separation_J_per_m2": 3.4, "shortest_distance_across_A": 1.87, "interface_dipole_eV": -1.02}, "standard_errors": {}, "definitions": {"electron_barrier_eV": "The substrate's conduction edge less the Fermi level.", "hole_barrier_eV": "The Fermi level less the substrate's valence edge.", "work_of_separation_J_per_m2": "The energy to part the interface into two relaxed slabs, with the film still strained.", "shortest_distance_across_A": "The shortest distance between an atom of the substrate and one of the film.", "interface_dipole_eV": "How far joining raises the film's levels against the substrate's, from where a common vacuum level puts them."}, "search": ["the learned potential PET-MAD, with D3's dispersion, relaxed 32 placings, and has a work of separation of 3.66 J/m² for this one", "B₆O ends, before relaxing and in one cell of its face, in B₂O, B₂ at 0.8 Å, B₄ at 1.6 Å, B₂ at 2.5 Å", "ZrB₂ ends, before relaxing and in one cell of its face, in B, Zr at 0.4 Å, B at 0.7 Å, B at 2.2 Å"], "other_endings": [], "bonding": "shortest distance across 1.87 Å (B–B, the film's atom first); contacts within 1.17 times their covalent radii and 0.7 Å of both atoms' shortest: B–B 5.7 per nm² at 1.87–1.96 Å, Zr–O 4.3 per nm² at 2.10–2.19 Å, Zr–B 11.4 per nm² at 2.37–2.82 Å", "structure": {"cell_A": [[7.448, 4.577, 0.0], [-7.944, 4.577, 0.0], [0.0, 0.0, 43.2]], "symbols": "O B B B B B B B B B B B B O O B B B B B B B B B B B B O O B B B B B B B B B B B B O O B B B B B B B B B B B B O O B B B B B B B B B B B B O O B B B B B B B B B B B B O O B B B B B B B B B B B B O O B B B B B B B B B B B B O O B B B B B B B B B B B B O O B B B B B B B B B B B B O O B B B B B B B B B B B B O O B B B B B B B B B B B B O B Zr B B Zr B B Zr B B Zr B B Zr B B Zr B B Zr B B Zr B B Zr B B Zr B B Zr B B Zr B B Zr B B Zr B B Zr B B Zr B B Zr B B Zr B B Zr B B Zr B B Zr B B Zr B B Zr B B Zr B B Zr B B Zr B B Zr B B Zr B B Zr B B Zr B", "substrate_atoms": 168, "positions_from_the_learned_potential_A": [[-2.16, 4.98, 7.03], [-5.2, 3.11, 7.35], [0.88, 6.84, 7.34], [-6.66, 3.96, 7.75], [2.34, 6.0, 7.75], [-4.14, 2.71, 8.64], [-5.08, 4.23, 8.64], [-0.17, 7.26, 8.65], [0.77, 5.73, 8.65], [2.29, 6.05, 9.52], [-6.64, 3.89, 9.52], [-5.14, 3.15, 10.04], [0.79, 6.79, 10.08], [-2.13, 4.99, 10.29], [-4.5, 3.54, 11.33], [0.05, 6.33, 11.53], [-1.49, 5.39, 11.57], [-1.47, 7.06, 12.1], [0.01, 4.65, 12.1], [0.98, 5.86, 12.97], [0.05, 7.38, 12.97], [2.67, 5.84, 12.99], [-6.66, 4.32, 12.99], [-0.02, 4.64, 13.85], [-1.49, 7.05, 13.85], [0.01, 6.31, 14.39], [-1.53, 5.36, 14.43], [-4.44, 3.58, 14.62], [0.63, 6.69, 15.68], [-2.27, 4.91, 15.88], [-3.81, 3.96, 15.92], [1.34, 5.63, 16.45], [0.01, 7.81, 16.45], [-6.47, 4.44, 17.32], [2.86, 5.95, 17.32], [-4.78, 4.41, 17.34], [-3.85, 2.9, 17.34], [-0.02, 7.79, 18.2], [1.32, 5.62, 18.2], [-2.31, 4.89, 18.74], [-3.85, 3.94, 18.78], [0.69, 6.73, 18.97], [-1.63, 5.3, 19.99], [-4.59, 3.49, 20.23], [1.32, 7.12, 20.26], [-6.1, 4.19, 20.78], [2.81, 6.39, 20.78], [-3.67, 3.03, 21.68], [-4.58, 4.51, 21.68], [0.33, 7.55, 21.66], [1.25, 6.05, 21.66], [2.79, 6.34, 22.51], [-6.16, 4.2, 22.51], [-4.66, 3.44, 23.19], [1.2, 7.04, 23.18], [-1.56, 5.35, 23.13], [-7.29, 4.98, 7.03], [-2.88, 7.69, 7.35], [-4.25, 6.84, 7.34], [3.6, 3.96, 7.75], [-2.79, 6.0, 7.75], [-1.83, 7.28, 8.64], [5.18, 4.23, 8.64], [2.65, 2.68, 8.65], [-4.36, 5.73, 8.65], [-2.84, 6.05, 9.52], [3.62, 3.89, 9.52], [-2.82, 7.72, 10.04], [3.6, 2.21, 10.08], [-7.26, 4.99, 10.29], [-2.18, 8.12, 11.33], [-5.09, 6.33, 11.53], [-6.62, 5.39, 11.57], [1.34, 2.48, 12.1], [-5.12, 4.65, 12.1], [-4.15, 5.86, 12.97], [2.86, 2.8, 12.97], [-2.47, 5.84, 12.99], [3.6, 4.32, 12.99], [-5.15, 4.64, 13.85], [1.32, 2.47, 13.85], [-5.12, 6.31, 14.39], [-6.66, 5.36, 14.43], [-2.12, 8.16, 14.62], [-4.5, 6.69, 15.68], [-7.4, 4.91, 15.88], [-1.49, 8.54, 15.92], [-3.79, 5.63, 16.45], [2.82, 3.23, 16.45], [3.79, 4.44, 17.32], [-2.27, 5.95, 17.32], [5.48, 4.41, 17.34], [-1.53, 7.47, 17.34], [2.8, 3.22, 18.2], [-3.81, 5.62, 18.2], [-7.44, 4.89, 18.74], [-1.53, 8.52, 18.78], [-4.44, 6.73, 18.97], [1.1, 0.68, 20.05], [5.66, 3.51, 20.21], [-3.8, 7.11, 20.25], [4.14, 4.18, 20.8], [-2.29, 6.42, 20.75], [-1.34, 7.65, 21.65], [5.64, 4.56, 21.65], [3.17, 2.91, 21.68], [-3.81, 6.02, 21.65], [-2.24, 6.42, 22.48], [4.12, 4.15, 22.56], [5.73, 3.6, 23.13], [-3.8, 6.92, 23.12], [1.13, 0.7, 23.19], [2.97, 4.98, 7.03], [-0.07, 3.11, 7.35], [-1.44, 2.27, 7.34], [-1.53, 3.96, 7.75], [0.03, 1.42, 7.75], [0.99, 2.71, 8.64], [0.05, 4.23, 8.64], [-2.48, 2.68, 8.65], [-1.55, 1.15, 8.65], [-0.02, 1.48, 9.52], [-1.51, 3.89, 9.52], [-0.01, 3.15, 10.04], [-1.53, 2.21, 10.08], [3.0, 4.99, 10.29], [0.63, 3.54, 11.33], [-2.27, 1.76, 11.53], [3.64, 5.39, 11.57], [-3.79, 2.48, 12.1], [5.14, 4.65, 12.1], [-1.34, 1.28, 12.97], [-2.27, 2.8, 12.97], [0.35, 1.26, 12.99], [-1.53, 4.32, 12.99], [5.11, 4.64, 13.85], [-3.81, 2.47, 13.85], [-2.31, 1.73, 14.39], [3.6, 5.36, 14.43], [0.69, 3.58, 14.62], [-1.69, 2.12, 15.68], [2.86, 4.91, 15.88], [1.32, 3.96, 15.92], [-0.98, 1.06, 16.45], [-2.31, 3.23, 16.45], [-1.34, 4.44, 17.32], [0.54, 1.38, 17.32], [0.35, 4.41, 17.34], [1.28, 2.9, 17.34], [-2.33, 3.22, 18.2], [-1.0, 1.04, 18.2], [2.82, 4.89, 18.74], [1.28, 3.94, 18.78], [-1.62, 2.16, 18.97], [3.42, 5.25, 20.05], [0.56, 3.47, 20.21], [-1.0, 2.55, 20.25], [-0.93, 4.22, 20.75], [0.47, 1.81, 20.8], [1.48, 2.97, 21.65], [0.59, 4.51, 21.65], [-1.98, 3.04, 21.65], [-1.1, 1.51, 21.69], [0.44, 1.8, 22.56], [-0.91, 4.26, 22.48], [0.67, 3.48, 23.13], [-1.17, 2.65, 23.12], [3.45, 5.27, 23.19], [0.14, 6.4, 36.17], [-2.28, 6.8, 35.92], [-0.19, 8.09, 35.67], [-6.68, 4.1, 34.13], [-0.01, 6.3, 33.74], [-2.48, 6.68, 33.43], [-1.54, 7.25, 31.96], [0.56, 8.54, 31.6], [-0.22, 6.17, 31.25], [0.7, 6.74, 29.81], [-1.77, 7.11, 29.45], [0.33, 8.4, 29.08], [-1.64, 5.3, 27.68], [0.49, 6.61, 27.31], [-1.98, 6.96, 26.94], [-1.0, 7.53, 25.51], [-1.77, 5.22, 25.19], [0.35, 6.52, 24.79], [6.4, 4.57, 36.17], [3.98, 4.97, 35.92], [-1.38, 1.68, 35.67], [-0.42, 2.26, 34.13], [6.24, 4.47, 33.74], [3.78, 4.85, 33.43], [4.71, 5.42, 31.96], [-0.63, 2.13, 31.6], [6.03, 4.34, 31.25], [-0.49, 0.33, 29.81], [4.48, 5.29, 29.44], [-0.87, 1.99, 29.08], [4.63, 3.48, 27.66], [6.74, 4.74, 27.28], [4.25, 5.16, 26.93], [5.24, 5.7, 25.5], [4.4, 3.4, 25.22], [6.39, 4.45, 24.76], [-4.42, 5.48, 36.17], [1.1, 1.31, 35.92], [3.19, 2.59, 35.67], [4.14, 3.18, 34.13], [-4.58, 5.39, 33.74], [0.9, 1.19, 33.43], [1.83, 1.76, 31.96], [3.93, 3.05, 31.6], [-4.79, 5.26, 31.25], [-3.87, 5.82, 29.81], [1.61, 1.62, 29.44], [3.7, 2.91, 29.08], [-6.17, 4.39, 27.61], [-4.09, 5.69, 27.27], [1.39, 1.46, 26.93], [2.32, 2.1, 25.5], [-6.38, 4.31, 25.08], [-4.26, 5.79, 24.71], [-2.74, 2.74, 36.17], [-5.16, 3.14, 35.92], [-3.07, 4.43, 35.67], [-2.11, 5.01, 34.13], [-2.89, 2.64, 33.74], [2.09, 7.6, 33.43], [-4.42, 3.59, 31.96], [-2.32, 4.88, 31.6], [-3.1, 2.51, 31.25], [-2.18, 3.08, 29.81], [-4.65, 3.45, 29.43], [-2.55, 4.74, 29.09], [2.95, 6.24, 27.61], [-2.4, 2.94, 27.27], [-4.86, 3.32, 26.87], [-3.88, 3.92, 24.93], [2.79, 6.1, 25.08], [-2.39, 2.75, 24.71], [1.83, 3.65, 36.17], [-0.59, 4.05, 35.92], [1.5, 5.34, 35.67], [2.46, 5.93, 34.13], [1.68, 3.55, 33.74], [-0.79, 3.93, 33.43], [0.14, 4.51, 31.96], [2.25, 5.8, 31.6], [1.46, 3.42, 31.25], [2.39, 3.99, 29.81], [-0.08, 4.36, 29.45], [2.01, 5.66, 29.08], [0.06, 2.56, 27.66], [2.14, 3.87, 27.28], [-0.31, 4.25, 26.94], [0.63, 4.87, 25.51], [-0.11, 2.39, 25.22], [1.73, 3.69, 24.76]], "relaxed_positions_A": [[-2.16, 4.98, 7.03], [-5.2, 3.11, 7.35], [0.88, 6.84, 7.34], [-6.66, 3.96, 7.75], [2.34, 6.0, 7.75], [-4.14, 2.71, 8.64], [-5.08, 4.23, 8.64], [-0.17, 7.26, 8.65], [0.77, 5.73, 8.65], [2.29, 6.05, 9.52], [-6.64, 3.89, 9.52], [-5.14, 3.15, 10.04], [0.79, 6.79, 10.08], [-2.13, 4.99, 10.29], [-4.5, 3.54, 11.33], [0.05, 6.33, 11.53], [-1.49, 5.39, 11.57], [-1.47, 7.06, 12.1], [0.01, 4.65, 12.1], [0.98, 5.86, 12.97], [0.05, 7.38, 12.97], [2.67, 5.84, 12.99], [-6.66, 4.32, 12.99], [-0.02, 4.64, 13.85], [-1.49, 7.05, 13.85], [0.01, 6.31, 14.39], [-1.53, 5.36, 14.43], [-4.44, 3.58, 14.62], [0.63, 6.69, 15.68], [-2.27, 4.91, 15.88], [-3.81, 3.96, 15.92], [1.34, 5.63, 16.45], [0.01, 7.81, 16.45], [-6.47, 4.44, 17.32], [2.86, 5.95, 17.32], [-4.78, 4.41, 17.34], [-3.85, 2.9, 17.34], [-0.02, 7.79, 18.2], [1.32, 5.62, 18.2], [-2.31, 4.89, 18.74], [-3.85, 3.94, 18.78], [0.69, 6.73, 18.97], [-1.64, 5.3, 20.01], [-4.59, 3.49, 20.24], [1.31, 7.11, 20.27], [-6.11, 4.19, 20.8], [2.8, 6.39, 20.8], [-3.67, 3.02, 21.69], [-4.58, 4.51, 21.69], [0.34, 7.55, 21.68], [1.26, 6.04, 21.68], [2.79, 6.35, 22.53], [-6.15, 4.2, 22.53], [-4.65, 3.45, 23.2], [1.2, 7.04, 23.19], [-1.58, 5.34, 23.15], [-7.29, 4.98, 7.03], [-2.88, 7.69, 7.35], [-4.25, 6.84, 7.34], [3.6, 3.96, 7.75], [-2.79, 6.0, 7.75], [-1.83, 7.28, 8.64], [5.18, 4.23, 8.64], [2.65, 2.68, 8.65], [-4.36, 5.73, 8.65], [-2.84, 6.05, 9.52], [3.62, 3.89, 9.52], [-2.82, 7.72, 10.04], [3.6, 2.21, 10.08], [-7.26, 4.99, 10.29], [-2.18, 8.12, 11.33], [-5.09, 6.33, 11.53], [-6.62, 5.39, 11.57], [1.34, 2.48, 12.1], [-5.12, 4.65, 12.1], [-4.15, 5.86, 12.97], [2.86, 2.8, 12.97], [-2.47, 5.84, 12.99], [3.6, 4.32, 12.99], [-5.15, 4.64, 13.85], [1.32, 2.47, 13.85], [-5.12, 6.31, 14.39], [-6.66, 5.36, 14.43], [-2.12, 8.16, 14.62], [-4.5, 6.69, 15.68], [-7.4, 4.91, 15.88], [-1.49, 8.54, 15.92], [-3.79, 5.63, 16.45], [2.82, 3.23, 16.45], [3.79, 4.44, 17.32], [-2.27, 5.95, 17.32], [5.48, 4.41, 17.34], [-1.53, 7.47, 17.34], [2.8, 3.22, 18.2], [-3.81, 5.62, 18.2], [-7.44, 4.89, 18.74], [-1.53, 8.52, 18.78], [-4.44, 6.73, 18.97], [1.1, 0.68, 20.05], [5.67, 3.5, 20.22], [-3.81, 7.11, 20.26], [4.13, 4.19, 20.81], [-2.29, 6.41, 20.77], [-1.34, 7.64, 21.66], [5.64, 4.56, 21.67], [3.17, 2.93, 21.7], [-3.81, 6.02, 21.67], [-2.25, 6.4, 22.5], [4.12, 4.19, 22.56], [5.71, 3.6, 23.15], [-3.78, 6.95, 23.13], [1.16, 0.71, 23.22], [2.97, 4.98, 7.03], [-0.07, 3.11, 7.35], [-1.44, 2.27, 7.34], [-1.53, 3.96, 7.75], [0.03, 1.42, 7.75], [0.99, 2.71, 8.64], [0.05, 4.23, 8.64], [-2.48, 2.68, 8.65], [-1.55, 1.15, 8.65], [-0.02, 1.48, 9.52], [-1.51, 3.89, 9.52], [-0.01, 3.15, 10.04], [-1.53, 2.21, 10.08], [3.0, 4.99, 10.29], [0.63, 3.54, 11.33], [-2.27, 1.76, 11.53], [3.64, 5.39, 11.57], [-3.79, 2.48, 12.1], [5.14, 4.65, 12.1], [-1.34, 1.28, 12.97], [-2.27, 2.8, 12.97], [0.35, 1.26, 12.99], [-1.53, 4.32, 12.99], [5.11, 4.64, 13.85], [-3.81, 2.47, 13.85], [-2.31, 1.73, 14.39], [3.6, 5.36, 14.43], [0.69, 3.58, 14.62], [-1.69, 2.12, 15.68], [2.86, 4.91, 15.88], [1.32, 3.96, 15.92], [-0.98, 1.06, 16.45], [-2.31, 3.23, 16.45], [-1.34, 4.44, 17.32], [0.54, 1.38, 17.32], [0.35, 4.41, 17.34], [1.28, 2.9, 17.34], [-2.33, 3.22, 18.2], [-1.0, 1.04, 18.2], [2.82, 4.89, 18.74], [1.28, 3.94, 18.78], [-1.62, 2.16, 18.97], [3.42, 5.26, 20.05], [0.56, 3.47, 20.22], [-1.0, 2.55, 20.26], [-0.94, 4.22, 20.77], [0.47, 1.8, 20.81], [1.48, 2.97, 21.67], [0.59, 4.51, 21.66], [-1.97, 3.03, 21.67], [-1.08, 1.5, 21.7], [0.47, 1.78, 22.57], [-0.93, 4.26, 22.5], [0.66, 3.47, 23.15], [-1.14, 2.65, 23.14], [3.46, 5.29, 23.22], [0.13, 6.39, 36.23], [-2.29, 6.79, 35.98], [-0.2, 8.08, 35.73], [-6.69, 4.09, 34.2], [-0.02, 6.29, 33.8], [-2.49, 6.67, 33.49], [-1.56, 7.24, 32.03], [0.55, 8.53, 31.67], [-0.24, 6.16, 31.31], [0.69, 6.73, 29.87], [-1.78, 7.1, 29.52], [0.32, 8.4, 29.15], [-1.64, 5.3, 27.72], [0.5, 6.61, 27.35], [-1.96, 6.96, 27.01], [-0.99, 7.52, 25.57], [-1.75, 5.22, 25.24], [0.36, 6.52, 24.84], [6.39, 4.56, 36.23], [3.97, 4.96, 35.98], [-1.39, 1.67, 35.73], [-0.44, 2.25, 34.2], [6.23, 4.46, 33.8], [3.77, 4.84, 33.49], [4.7, 5.41, 32.03], [-0.65, 2.12, 31.67], [6.02, 4.33, 31.31], [-0.5, 0.32, 29.87], [4.48, 5.28, 29.5], [-0.87, 1.99, 29.14], [4.63, 3.48, 27.7], [6.74, 4.75, 27.31], [4.26, 5.16, 26.98], [5.24, 5.72, 25.56], [4.42, 3.4, 25.25], [6.4, 4.43, 24.77], [-4.43, 5.47, 36.23], [1.09, 1.3, 35.98], [3.18, 2.58, 35.73], [4.13, 3.17, 34.2], [-4.59, 5.38, 33.8], [0.89, 1.18, 33.49], [1.82, 1.75, 32.03], [3.92, 3.04, 31.67], [-4.8, 5.25, 31.31], [-3.88, 5.81, 29.87], [1.61, 1.6, 29.5], [3.7, 2.9, 29.14], [-6.19, 4.39, 27.67], [-4.09, 5.68, 27.31], [1.41, 1.46, 26.98], [2.35, 2.09, 25.57], [-6.37, 4.3, 25.13], [-4.23, 5.78, 24.74], [-2.75, 2.73, 36.23], [-5.17, 3.13, 35.98], [-3.08, 4.42, 35.73], [-2.12, 5.0, 34.2], [-2.9, 2.63, 33.8], [2.08, 7.58, 33.49], [-4.44, 3.58, 32.03], [-2.33, 4.87, 31.67], [-3.12, 2.5, 31.31], [-2.19, 3.07, 29.87], [-4.66, 3.44, 29.5], [-2.55, 4.73, 29.17], [2.94, 6.23, 27.67], [-2.39, 2.93, 27.31], [-4.88, 3.3, 26.98], [-3.83, 3.95, 24.8], [2.79, 6.1, 25.14], [-2.38, 2.75, 24.74], [1.82, 3.64, 36.23], [-0.6, 4.04, 35.98], [1.49, 5.33, 35.73], [2.44, 5.92, 34.2], [1.67, 3.54, 33.8], [-0.8, 3.92, 33.49], [0.13, 4.5, 32.03], [2.23, 5.79, 31.67], [1.45, 3.41, 31.31], [2.38, 3.98, 29.87], [-0.09, 4.36, 29.52], [2.02, 5.64, 29.15], [0.07, 2.56, 27.7], [2.15, 3.86, 27.31], [-0.3, 4.25, 27.0], [0.64, 4.87, 25.57], [-0.1, 2.41, 25.26], [1.72, 3.7, 24.78]], "largest_force_eV_per_A": 0.04}, "notes_on_the_results": {"warnings": ["The slab of B₆O carries a field, by which its levels are put 0.25 eV lower at the interface than in its middle. The values are less sure for that.", "Alone, the slab of B₆O has states deep in its gap, as a face that isn't fully reconstructed does. Its bare levels, the dipole and the work may therefore be far from a real surface's, and so may the line-up where the crystals hardly bond."]}, "run_times": ["structure search with the learned potential PET-MAD and D3 (258 atoms): 655 s on 16 vCPUs (AMD EPYC).", "r²SCAN+rVV10 potentials and edges of a bulk crystal in our DFT code (14 atoms): 4 s on 16 vCPUs (AMD EPYC).", "HSE06 band edges of a bulk crystal in our DFT code (14 atoms): 8 s on 16 vCPUs (Intel Xeon).", "r²SCAN+rVV10 relaxation of a slab in our DFT code, 3 runs (90 to 258 atoms): 84 to 482 s each on 16 vCPUs (Intel Xeon).", "r²SCAN+rVV10 single point of a slab in our DFT code, 3 runs (90 to 258 atoms): 111 to 404 s each on 16 vCPUs (Intel Xeon)."]}